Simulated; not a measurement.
{"property": "local vibrational modes of a defect", "host": "SiGe, ordered as zinc blende (the real alloy is random)", "formula": "SiGe", "defect": "B on a site of Ge paired with an interstitial O", "symbol": "B_Ge–O_i", "charge": "-1", "space_group_of_the_host": "F-43m", "series": ["Local modes of an interstitial O paired with another defect, in SiGe, ordered as zinc blende (the real alloy is random)", "Local modes of B_Ge–O_i in SiGe, ordered as zinc blende (the real alloy is random), by charge", "Local modes of B_Ge–O_i(-1) across hosts"], "method": "Every value is calculated by DFT, and not measured, in the plane-wave PAW program VASP 6.6.1, and is in the meta-GGA r²SCAN unless it's under another method's name. The cell has 64 sites, on the lattice of r²SCAN in our DFT code, with a shifted 2×2×2 k-mesh, a cutoff of 500 eV and the PAW files B_GW, Ge_d, O_GW_new and Si. Its charge has a uniform background, and its forces no correction for that. Each run began with a rough one in PBEsol, from neutral atoms, whose mismatch in charge can set off a BRMIX warning there. The form and spin that it starts from were the lowest at this charge in HSE06, in a search of many sites, shapes and spins in our DFT code, on an earlier build, in which this charge is stable for some Fermi levels. That leaves out states whose carrier spreads into the host's bands. Such a search misses a lower form in about 4% of cases. r²SCAN relaxed that start, and moved each light atom (O#2 and B#1) by ±0.02 Å along three axes. The other force constants began as the perfect supercell's in r²SCAN, with guessed springs for new bonds. Those that a local mode needs were then calculated, by further moves along it, until at least 95% of it lay along calculated moves. That analysis is by our own code. To compare methods, r²SCAN, the screened hybrid HSE06 and the GGAs PBEsol and RPBE were each set to relax the defect in a cell of 64 sites with one k-point, and to move it there along the highest of those modes, up to three (only the highest of a degenerate set), allowing for a small change in their shape. All keep that one lattice. Each method's own would change its values. There is no dispersion term, spin–orbit coupling, temperature or zero-point expansion of the lattice.", "lab_check": "For modes of heavier atoms, r²SCAN passed a check against 45 measured lines in semiconductors, with none in an oxide. It found no mode for one. Its harmonic values of the rest were 2.0% off on average and 9% at worst, and its changes between defects in one host were 8% off, with the right sign in 269 of the 270 that were over 3%. HSE06 was about 2% off, and PBEsol and RPBE 3 to 4% too low. Over both H and heavier atoms, 45 isotope shifts were 4.6% off. Most of the measured lines were read in abstracts, reviews and tables, and no mode in a gap of the host's bands was among them.", "known_error": "No larger cell was tried in this host. In silicon, a cell of this size with this k-mesh mostly gave wavenumbers up to 3% lower than one of 216 sites, and another structure for H beside Pt or Ag. Harder PAW files at 950 eV changed 115 defects' modes by 0.5% on average and 7% at most. Moving every atom changed three defects' by at most 0.2%. A mode near a band's edge can count as local in one cell and not in another, and one can be missed if it's weakly localised, above all in a gap, or if it lies mostly on a displaced neighbour. Under 1,000 cm⁻¹ HSE06's values, which come from its forces, are now and then rough. ", "definitions": "A local mode here lies outside the perfect crystal's phonon bands (over 1% above their top, or in a gap and 2.5% clear of them), and has at least 30% of its kinetic energy on the light atoms and their neighbours. The defect's other atoms may have modes of their own, which are given apart, and only where they were calculated and lie over 2% above the bands. The point group is that of the atoms within about 3 Å of the defect, to 0.05 Å. Modes that it makes degenerate are given as one, at their mean, since the cell's shape and its k-points can split them, and can lower the point group too. Wavenumbers are harmonic unless they're called anharmonic, and are for each element's commonest isotope. Whether a mode shows in infrared absorption or Raman scattering isn't calculated. A light atom's force constants and own wavenumbers are with every other atom held, along its three principal axes, and aren't lines of a spectrum. Its quartiles are those of the wavenumbers among which its kinetic energy along that axis is shared once all atoms move. Inside the host's bands these are rough, since they rest mostly on the perfect crystal's force constants, and are no sharp lines. A small v is a vacancy.", "notes": ["The perfect host's force constants were calculated with the PAW file Ge_d_GW in place of Ge_d."], "structure_in_r²SCAN": {"shape": "One B lies on a 4-fold site of Ge, with 1 O at 1.41 Å and 3 Si at 2.10 to 2.11 Å. One O lies between the sites, with 1 B at 1.41 Å and 1 Si at 1.59 Å. Those two atoms are 1.41 Å apart.", "point_group": "Cs", "atoms_Å": {"B#1": "0.000 0.000 0.000", "O#2": "0.871 0.661 0.890", "Si#3": "1.717 1.730 1.716", "Si#4": "-1.194 -1.149 1.286", "Si#5": "1.292 -1.145 -1.194", "Si#6": "-1.140 1.352 -1.144", "Si#7": "1.541 -3.963 -4.009", "Ge#8": "-2.558 0.165 2.838", "Si#9": "-4.007 -3.965 1.537", "Ge#10": "0.180 3.034 2.982", "Ge#11": "3.029 0.242 3.024", "Ge#12": "2.842 0.165 -2.562", "Ge#13": "2.983 3.030 0.173"}, "largest_force_left_eV/Å": 0.006}, "electrons_in_r²SCAN": {"net_spin_μB": 0, "least_gap_within_one_spin_at_the_k_point_eV": 1.33, "energies_of_other_net_spins_above_it_unrelaxed_with_64_sites_and_one_k_point_eV": {"2 μB": 1.37}}, "top_of_the_host's_phonon_bands_in_r²SCAN": "416 cm⁻¹, from the force constants of a perfect cell of 216 sites.", "local_modes": [{"r²SCAN_wavenumber_cm⁻¹": 1182, "degeneracy": 1, "lies": "184% above the host's phonon bands", "motion": "It's shared by B#1 and O#2.", "shares_of_its_kinetic_energy": {"O#2": 0.71, "B#1": 0.21, "Si#3": 0.09}, "moves_for_a_longest_of_1": {"B#1": "-0.40 -0.30 -0.41", "O#2": "0.58 0.57 0.58", "Si#3": "-0.14 -0.18 -0.14"}, "changes_of_bonds_with_those_moves": {"B#1–O#2": 1.64, "O#2–Si#3": -1.26, "B#1–Si#4": -0.13, "B#1–Si#5": -0.14, "B#1–Si#6": -0.25}, "direction_of_O#2's_move": "0° from a ⟨111⟩ direction", "isotopes_in_r²SCAN": [{"change": "¹⁸O in place of ¹⁶O at O#2", "wavenumber_cm⁻¹": 1135, "shift_cm⁻¹": -47.2}, {"change": "¹⁰B in place of ¹¹B at B#1", "wavenumber_cm⁻¹": 1195, "shift_cm⁻¹": 12.6}, {"change": "³⁰Si in place of ²⁸Si at Si#3", "wavenumber_cm⁻¹": 1179, "shift_cm⁻¹": -3.3}], "by_method_with_64_sites_and_one_k_point_cm⁻¹": {"r²SCAN": 1191, "HSE06": 1224, "PBEsol": 1179, "RPBE": 1157}, "methods'_range_as_%_of_their_mean": 5.7}, {"r²SCAN_wavenumber_cm⁻¹": 762, "degeneracy": 1, "lies": "83% above the host's phonon bands", "shares_of_its_kinetic_energy": {"B#1": 0.6, "Si#3": 0.34, "O#2": 0.05}, "moves_for_a_longest_of_1": {"B#1": "-0.61 -0.50 -0.62", "O#2": "-0.10 -0.21 -0.09", "Si#3": "0.26 0.31 0.25"}, "changes_of_bonds_with_those_moves": {"B#1–O#2": 0.79, "O#2–Si#3": 0.71, "B#1–Si#4": -0.26, "B#1–Si#5": -0.27, "B#1–Si#6": -0.38}, "direction_of_B#1's_move": "5° from a ⟨111⟩ direction", "isotopes_in_r²SCAN": [{"change": "¹⁸O in place of ¹⁶O at O#2", "wavenumber_cm⁻¹": 760, "shift_cm⁻¹": -2.5}, {"change": "¹⁰B in place of ¹¹B at B#1", "wavenumber_cm⁻¹": 784, "shift_cm⁻¹": 21.7}, {"change": "³⁰Si in place of ²⁸Si at Si#3", "wavenumber_cm⁻¹": 753, "shift_cm⁻¹": -8.7}], "by_method_with_64_sites_and_one_k_point_cm⁻¹": {"r²SCAN": 765, "HSE06": 780, "PBEsol": 750, "RPBE": 742}, "methods'_range_as_%_of_their_mean": 5.0}, {"r²SCAN_wavenumber_cm⁻¹": 599, "degeneracy": 1, "lies": "44% above the host's phonon bands", "motion": "B#1 moves to and fro between Si#4 and Si#5, lengthening one distance as it shortens the other: an asymmetric stretch.", "shares_of_its_kinetic_energy": {"B#1": 0.8, "Si#4": 0.1, "Si#5": 0.08}, "moves_for_a_longest_of_1": {"B#1": "0.69 0.06 -0.72", "O#2": "-0.04 0.00 0.04", "Si#4": "-0.13 -0.10 0.15", "Si#5": "-0.14 0.08 0.12", "Si#6": "-0.03 -0.01 0.04"}, "changes_of_bonds_with_those_moves": {"B#1–Si#4": 1.09, "B#1–Si#5": -1.0}, "direction_of_B#1's_move": "4° from a ⟨110⟩ direction", "isotopes_in_r²SCAN": [{"change": "¹⁰B in place of ¹¹B at B#1", "wavenumber_cm⁻¹": 623, "shift_cm⁻¹": 23.5}], "by_method_with_64_sites_and_one_k_point_cm⁻¹": {"r²SCAN": 605, "HSE06": 618, "PBEsol": 610, "RPBE": 622}, "methods'_range_as_%_of_their_mean": 2.8}, {"r²SCAN_wavenumber_cm⁻¹": 588, "degeneracy": 1, "lies": "41% above the host's phonon bands", "shares_of_its_kinetic_energy": {"B#1": 0.8, "Si#6": 0.1, "Si#5": 0.05, "Si#4": 0.04}, "moves_for_a_longest_of_1": {"B#1": "0.39 -0.87 0.30", "O#2": "-0.01 0.06 -0.01", "Si#4": "0.03 0.10 -0.08", "Si#5": "-0.10 0.11 0.04", "Si#6": "-0.11 0.17 -0.10"}, "changes_of_bonds_with_those_moves": {"B#1–Si#4": -0.56, "B#1–Si#5": -0.69, "B#1–Si#6": 1.16}, "direction_of_B#1's_move": "26° from a ⟨111⟩ direction", "isotopes_in_r²SCAN": [{"change": "¹⁰B in place of ¹¹B at B#1", "wavenumber_cm⁻¹": 611, "shift_cm⁻¹": 23.1}, {"change": "³⁰Si in place of ²⁸Si at Si#6", "wavenumber_cm⁻¹": 586, "shift_cm⁻¹": -2.0}]}, {"r²SCAN_wavenumber_cm⁻¹": 432, "degeneracy": 1, "lies": "4% above the host's phonon bands", "motion": "It's mostly a motion of other atoms, with under a tenth of its kinetic energy on O#2 and B#1.", "shares_of_its_kinetic_energy": {"Si#4": 0.24, "Si#5": 0.2, "Si#6": 0.15, "Si#3": 0.09, "O#2": 0.02}, "moves_for_a_longest_of_1": {"B#1": "0.22 0.11 0.26", "O#2": "0.27 0.10 0.27", "Si#3": "0.20 0.54 0.20", "Si#4": "-0.70 -0.67 -0.23", "Si#5": "-0.17 -0.61 -0.65", "Si#6": "-0.55 0.03 -0.57", "Si#7": "0.14 -0.12 -0.10", "Ge#8": "0.03 0.04 0.00", "Si#9": "-0.10 -0.14 0.14", "Ge#10": "0.04 -0.05 -0.03", "Ge#13": "-0.03 -0.05 0.04"}, "changes_of_bonds_with_those_moves": {"O#2–Si#3": 0.23, "B#1–Si#4": 0.66, "B#1–Si#5": 0.66, "B#1–Si#6": 0.81}, "isotopes_in_r²SCAN": [{"change": "¹⁸O in place of ¹⁶O at O#2", "wavenumber_cm⁻¹": 432, "shift_cm⁻¹": -0.5}]}, {"r²SCAN_wavenumber_cm⁻¹": 422, "degeneracy": 1, "lies": "2% above the host's phonon bands", "motion": "It's mostly a motion of other atoms, with under a tenth of its kinetic energy on O#2 and B#1.", "shares_of_its_kinetic_energy": {"Si#3": 0.49, "Ge#11": 0.07, "Si#7": 0.07, "Ge#10": 0.04, "Si#9": 0.02}, "moves_for_a_longest_of_1": {"B#1": "0.02 -0.05 0.01", "O#2": "-0.04 0.06 -0.03", "Si#3": "0.68 -0.71 0.19", "Si#4": "-0.08 -0.07 -0.05", "Si#5": "0.08 0.06 0.06", "Si#6": "-0.09 -0.05 -0.09", "Si#7": "0.37 -0.03 -0.04", "Si#9": "-0.15 -0.06 0.12", "Ge#10": "-0.15 0.10 0.03", "Ge#11": "-0.16 0.13 -0.12", "Ge#13": "-0.05 0.05 -0.04"}, "changes_of_bonds_with_those_moves": {"B#1–Si#6": 0.12}, "isotopes_in_r²SCAN": [{"change": "³⁰Si in place of ²⁸Si at Si#3", "no_value": "It then mixes with other modes, or no longer counts as local."}]}, {"r²SCAN_wavenumber_cm⁻¹": 421, "degeneracy": 1, "lies": "1% above the host's phonon bands", "motion": "It's mostly a motion of other atoms, with under a tenth of its kinetic energy on O#2 and B#1.", "shares_of_its_kinetic_energy": {"Si#3": 0.46, "Si#9": 0.09, "Ge#13": 0.06, "Si#7": 0.03, "Ge#10": 0.03}, "moves_for_a_longest_of_1": {"O#2": "0.02 0.03 -0.05", "Si#3": "-0.46 -0.29 0.84", "Si#4": "0.11 0.11 0.11", "Si#5": "-0.10 -0.11 -0.13", "Si#7": "-0.19 -0.07 -0.14", "Si#9": "0.03 -0.04 0.44", "Ge#10": "0.10 -0.03 -0.11", "Ge#11": "-0.01 0.05 -0.11", "Ge#13": "0.10 0.09 -0.18"}, "isotopes_in_r²SCAN": [{"change": "³⁰Si in place of ²⁸Si at Si#3", "no_value": "It then mixes with other modes, or no longer counts as local."}]}, {"r²SCAN_wavenumber_cm⁻¹": 332, "degeneracy": 1, "lies": "in the gap between the host's phonon bands, from 244 to 345 cm⁻¹", "motion": "It's mostly a motion of other atoms, with under a tenth of its kinetic energy on O#2 and B#1.", "shares_of_its_kinetic_energy": {"Si#5": 0.21, "Si#4": 0.2, "Si#6": 0.15}, "moves_for_a_longest_of_1": {"Si#4": "0.67 -0.73 0.03", "Si#5": "-0.03 0.73 -0.68", "Si#6": "-0.60 0.00 0.61", "Si#7": "0.01 -0.12 0.10", "Ge#8": "-0.07 0.09 0.07", "Si#9": "-0.11 0.12 -0.02", "Ge#12": "-0.06 -0.09 0.06"}}, {"r²SCAN_wavenumber_cm⁻¹": 289, "degeneracy": 1, "lies": "in the gap between the host's phonon bands, from 244 to 345 cm⁻¹", "shares_of_its_kinetic_energy": {"Si#4": 0.24, "Si#5": 0.24, "B#1": 0.12, "Ge#8": 0.08, "Ge#12": 0.08, "Si#6": 0.04, "O#2": 0.02}, "moves_for_a_longest_of_1": {"B#1": "-0.74 0.00 0.67", "O#2": "0.22 -0.02 -0.26", "Si#4": "-0.47 -0.19 0.75", "Si#5": "-0.76 0.19 0.45", "Si#6": "-0.28 0.02 0.24", "Ge#8": "0.20 -0.11 -0.22", "Ge#12": "0.22 0.10 -0.20"}, "isotopes_in_r²SCAN": [{"change": "¹⁰B in place of ¹¹B at B#1", "wavenumber_cm⁻¹": 290, "shift_cm⁻¹": 1.5}]}, {"r²SCAN_wavenumber_cm⁻¹": 289, "degeneracy": 1, "lies": "in the gap between the host's phonon bands, from 244 to 345 cm⁻¹", "shares_of_its_kinetic_energy": {"Si#6": 0.28, "Si#4": 0.13, "Si#5": 0.12, "B#1": 0.12, "O#2": 0.02}, "moves_for_a_longest_of_1": {"B#1": "-0.25 0.93 -0.27", "O#2": "0.20 -0.23 0.22", "Si#3": "0.07 0.07 0.07", "Si#4": "0.01 0.48 -0.46", "Si#5": "-0.42 0.47 0.00", "Si#6": "-0.30 0.86 -0.30"}, "isotopes_in_r²SCAN": [{"change": "¹⁸O in place of ¹⁶O at O#2", "wavenumber_cm⁻¹": 288, "shift_cm⁻¹": -0.4}, {"change": "¹⁰B in place of ¹¹B at B#1", "wavenumber_cm⁻¹": 290, "shift_cm⁻¹": 1.5}, {"change": "³⁰Si in place of ²⁸Si at Si#6", "wavenumber_cm⁻¹": 286, "shift_cm⁻¹": -2.7}]}, {"r²SCAN_wavenumber_cm⁻¹": 281, "degeneracy": 1, "lies": "in the gap between the host's phonon bands, from 244 to 345 cm⁻¹", "shares_of_its_kinetic_energy": {"Si#3": 0.26, "O#2": 0.13, "B#1": 0.1, "Ge#10": 0.06, "Ge#11": 0.06, "Ge#13": 0.06, "Si#6": 0.04}, "moves_for_a_longest_of_1": {"B#1": "-0.62 -0.39 -0.68", "O#2": "-0.53 -0.55 -0.51", "Si#3": "-0.56 -0.62 -0.55", "Si#4": "-0.16 -0.09 -0.07", "Si#5": "-0.01 -0.10 -0.20", "Si#6": "-0.25 0.17 -0.27", "Si#7": "-0.05 0.07 0.06", "Si#9": "0.06 0.07 -0.05", "Ge#10": "-0.13 0.20 0.19", "Ge#11": "0.20 -0.11 0.20", "Ge#12": "-0.01 -0.05 0.02", "Ge#13": "0.18 0.19 -0.13"}, "isotopes_in_r²SCAN": [{"change": "¹⁸O in place of ¹⁶O at O#2", "wavenumber_cm⁻¹": 279, "shift_cm⁻¹": -2.2}, {"change": "¹⁰B in place of ¹¹B at B#1", "wavenumber_cm⁻¹": 283, "shift_cm⁻¹": 1.3}, {"change": "³⁰Si in place of ²⁸Si at Si#3", "wavenumber_cm⁻¹": 279, "shift_cm⁻¹": -2.6}]}], "light_atoms_in_r²SCAN": [{"atom": "O#2", "neighbours_Å": {"B#1": 1.41, "Si#3": 1.594}, "angle_between_them_°": 166, "principal_axes": [{"axis": "-0.58 -0.58 -0.58", "force_constant_eV/Å²": 60.7, "own_wavenumber_cm⁻¹": 1016, "quartiles_cm⁻¹": [760, 1180, 1180]}, {"axis": "0.32 -0.81 0.49", "force_constant_eV/Å²": 1.84, "own_wavenumber_cm⁻¹": 177, "quartiles_cm⁻¹": [50, 150, 180]}, {"axis": "-0.75 0.10 0.65", "force_constant_eV/Å²": 1.29, "own_wavenumber_cm⁻¹": 148, "quartiles_cm⁻¹": [30, 140, 160]}]}, {"atom": "B#1", "neighbours_Å": {"O#2": 1.41, "Si#4": 2.098, "Si#5": 2.099, "Si#6": 2.106}, "principal_axes": [{"axis": "-0.62 -0.48 -0.63", "force_constant_eV/Å²": 26.3, "own_wavenumber_cm⁻¹": 806, "quartiles_cm⁻¹": [760, 760, 760]}, {"axis": "-0.69 -0.06 0.72", "force_constant_eV/Å²": 12.2, "own_wavenumber_cm⁻¹": 549, "quartiles_cm⁻¹": [600, 600, 600]}, {"axis": "0.38 -0.88 0.29", "force_constant_eV/Å²": 11.8, "own_wavenumber_cm⁻¹": 539, "quartiles_cm⁻¹": [590, 590, 590]}]}], "bonds_by_method_with_64_sites_and_one_k_point_Å": {"B#1–O#2": {"r²SCAN": 1.404, "HSE06": 1.4, "PBEsol": 1.404, "RPBE": 1.415}}, "host_crystal": {"primitive_cell_Å": ["2.7734 -2.7734 0.0000", "-2.7734 0.0000 -2.7734", "2.7734 2.7734 0.0000"], "supercell_matrices": {"64 sites": [[2, 4, 2], [2, 0, 2], [2, 0, -2]]}}, "run_times": ["r²SCAN relaxation, force constants and local modes, in VASP, in the small cell, on a 2×2×2 k-mesh (65 atoms): 25,370 s on 32 vCPUs (Intel Xeon).", "r²SCAN relaxation and displacements, in VASP, in the small cell (65 atoms): 1,268 s on 16 vCPUs (AMD EPYC).", "HSE06 relaxation and displacements, in VASP, in the small cell (65 atoms): 2,429 s on 32 vCPUs (Intel Xeon).", "PBEsol relaxation and displacements, in VASP, in the small cell (65 atoms): 599 s on 16 vCPUs (AMD EPYC).", "RPBE relaxation and displacements, in VASP, in the small cell (65 atoms): 865 s on 16 vCPUs (AMD EPYC).", "r²SCAN single point at another spin, in VASP, in the small cell (65 atoms): 257 s on 16 vCPUs (Intel Xeon)."]}